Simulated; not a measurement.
{"formula": "La5As4Te", "space_group": "C2/m", "property": "plasma frequency and Fermi velocity", "method": {"name": "r²SCAN+rVV10", "program": "The DFT code and BoltzTraP2 26.3.1", "known_error": "In our tests on 28 metals, its plasma frequencies missed the measured ones by 13% in the median and were mostly too high, most of all in the magnets Fe and FeSn, at 1.7 and 2.6 times the measured."}, "notes": ["BoltzTraP2 interpolated the bands from 551 irreducible k-points. The sums over the Fermi surface are at 300 K, without spin–orbit coupling. The plasma frequency is Drude's, unscreened. All electrons are taken to have one mean free path λ, which isn't calculated. Correlations that make electrons heavier are left out."], "values": {"plasma_frequency_eV": 2.83, "rms_fermi_velocity_1e5_m_per_s": 6.23, "resistivity_times_mean_free_path_1e-16_ohm_m2": 39.0, "lowest_plasma_frequency_eV": 2.56, "highest_plasma_frequency_eV": 3.07, "resistivity_times_mean_free_path_along_best_axis_1e-16_ohm_m2": 34.0, "resistivity_times_mean_free_path_along_worst_axis_1e-16_ohm_m2": 47.2}, "structure": {"cell": {"a": 14.628, "b": 4.395, "c": 10.812, "beta": 119.63}, "sites": [["La", "2a", 0, 0, 0], ["La", "4i", 0.2052, 0, 0.8121], ["La", "4i", 0.3923, 0, 0.6093], ["As", "4i", 0.2031, 0, 0.2983], ["As", "4i", 0.4026, 0, 0.1031], ["Te", "2c", 0, 0, 0.5]], "relaxed_in": "r²SCAN+rVV10", "starting_structure": "a guess, made by putting other elements into another crystal's structure, and relaxing or resizing it with learned potentials"}, "ground_state": {"method": "r²SCAN+rVV10", "program": "dft", "energy_above_hull_meV_per_atom": 0, "magnetic_order": "none"}, "notes_on_the_results": {"notes": ["The plasma frequency is 3.07 eV along b, 2.85 at 7° from a and 2.56 at 7° from the normal to the ab plane, with a root mean square of 2.83. On their own k-mesh, these sums have 0.24 states per eV and atom at the Fermi level.", "The resistivity times λ is 34.0 × 10⁻¹⁶ Ω m² along b, 38.0 at 4° from a and 47.2 at 4° from the normal to the ab plane, with a harmonic mean of 39.0."]}, "run_times": {"this_property": ["r²SCAN+rVV10 single point with band energies, 5 runs (10 atoms, 144 k-points): from 18 s (bands at 85 k-points) to 48 s (bands at 320 k-points) on 16 vCPUs (AMD EPYC), summing to 2.7 min.", "BoltzTraP2, band interpolation and Boltzmann transport, 3 runs (10 atoms, 3 bands): from 3 s (85 irreducible k-points) to 4 s (551 irreducible k-points) on 4 vCPUs (AMD EPYC), summing to 10 s.", "Together these used 44 vCPU-minutes."]}}